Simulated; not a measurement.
{"material": "R-3m PtCoO₂(11-20) on Pnma Ca₂Ge(100)", "family": "metals on semiconductors and insulators", "design": {"substrate": "Ca2Ge", "film": "PtCoO2", "fit": 1}, "method": "One abrupt interface between two stoichiometric slabs in vacuum, at 0 K, with the film strained to the substrate. Indices are on the axes of each space group's standard setting. Each crystal was relaxed beforehand in r²SCAN+rVV10 in VASP. The learned potential PET-MAD ranked its faces and endings, and with D3 chose the arrangement, and but for magnetic metals and some other magnets set the film's thinning and inner displacements and each slab's far face, which DFT holds as they are. r²SCAN+rVV10 in our DFT code (PAW, 480 eV, dipole correction) relaxed up to 6 Å on each side of the interface, and the same atoms of each slab alone, for up to three pairs of endings. The values are those of the pair with the highest work of separation less the cost of its two cuts, which is the potential's less what the bare slabs gain in DFT. Band edges are those of the unstrained bulk crystals in HSE06, plus any spin–orbit shift from r²SCAN in VASP, lined up by the atoms' potentials in each slab's middle, and followed to the interface along any field there.", "check_against_measurements": {"summary": "The barriers were compared with published measurements on 249 pairs, whatever face was measured and with a pair's two barriers related by its measured gap, and were 0.45 eV off for electrons and 0.53 for holes (root mean square), with the largest misses on wide gaps. Their differences between two substrates under one metal beat predicting none, though for electrons only narrowly without the gaps of over 5 eV, but those between two metals on one substrate didn't: they were 0.44 eV off against 0.38, though 70% of those measured at 0.2 eV or more had the right sign. The works were compared with those of 62 pairs, mostly from liquid drops on ceramics or glass and then raised by 28% (the median by which the solid metals' calculated surface energies exceed their liquids' measured surface tensions), and were 0.76 J/m² too high on average, most of all on nitrides, SiC and diamond, and their differences were worse than predicting none (1.04 against 0.54 J/m²). The dipole is unchecked. Where two metals' barriers were calculated to differ by 0.65 eV or more, the measured difference was typically a third of that, so a ranking of metals is the calculation's, and may not hold in real contacts. The 25 electron barriers that were calculated at 0.6 eV or less, with 1.5 eV or more for holes, were 0.5 eV too low on average. About a fifth of the library was added after this comparison: most of its magnets, ordered alloys and semimetals, every crystal of over 24 atoms, and those with Pr, Nd or a noble gas. Eleven electron barriers with those metals, seven of them Cr's, were then 0.77 eV off, or 0.43 without Cr on BN, which was 2.2 eV too low. Three more were stopped unfinished.", "properties": {"electron barrier": {"bar": "missed, with an error in a change of substrate of 0.63 eV, against a bar of 0.40 and 1.31 for predicting no change", "least_change_taken_as_resolved": "0.65 eV"}, "hole barrier": {"bar": "missed, with an error in a change of substrate of 0.80 eV, against a bar of 0.40 and 1.71 for predicting no change", "least_change_taken_as_resolved": "0.8 eV"}}, "failed": {"a barrier's change between two metals on one substrate": "an error of 0.44 eV, against a bar of 0.40 and 0.38 for predicting no change", "work of separation": "an error in a change of 1.04 J/m², against a bar of 0.45 and 0.54 for predicting no change"}}, "known_limit": "Against measurements of liquid metals on crystals with a gap, this method's works of separation did worse than predicting no change. They are those of ideal, clean faces, and can be many times the measured ones, above all on diamond, SiC and nitrides.", "warnings": ["Nothing tests how far the two crystals would react in time, or whether this interface could be grown. Other faces, endings or oxygen contents can give very different values."], "caution": "Some of these results are doubtful; see the notes after them.", "substrate": {"formula": "Ca2Ge", "space_group": "Pnma", "lattice_lengths_A": [7.615, 4.823, 8.999], "face": "(100)", "cells_in_the_ending": 1, "outer_planes_before_relaxing": "Ca, Ca at 1.0 Å, Ge₂ at 1.8 Å, Ca at 2.5 Å (the cut goes through a plane of Ca₂, and leaves it partly filled, with Ca)", "on_the_relaxed_bare_face": "each element's outermost atom lies at a depth of 0.0 Å for Ca and 1.1 Å for Ge", "hse06_gap_eV": 0.69, "r2scan_rvv10_gap_without_spin_orbit_coupling_eV": 0.56, "spin_orbit_coupling_included": true, "bare_ionisation_energy_eV": 2.42, "bare_electron_affinity_eV": 1.72}, "film": {"formula": "PtCoO2", "space_group": "R-3m", "lattice_lengths_A": [2.815, 2.815, 17.819], "face": "(11-20)", "cells_in_the_ending": 1, "outer_planes_before_relaxing": "PtCoO₂, PtCoO₂ at 1.4 Å, PtCoO₂ at 2.8 Å", "on_the_relaxed_bare_face": "each element's outermost atom lies at a depth of 0.0 Å for O, 0.1 Å for Co and 0.2 Å for Pt", "note": "The lattice lengths are the unstrained crystal's, and the bare levels the strained film's.", "bare_work_function_eV": 4.84}, "fit": "3 cells of PtCoO₂(11-20) on 2 of Ca₂Ge(100), with [1-100] along [010], in 86.8 Å² and 180 atoms; the film is strained by +1.0% and −1.1% in the plane and +0.4% along its normal", "values": {"electron_barrier_eV": 0.7, "hole_barrier_eV": -0.01, "work_of_separation_J_per_m2": 2.61, "shortest_distance_across_A": 2.16, "interface_dipole_eV": 2.42}, "standard_errors": {"electron_barrier_eV": 0.2, "hole_barrier_eV": 0.2, "interface_dipole_eV": 0.2}, "definitions": {"electron_barrier_eV": "The substrate's conduction edge less the Fermi level.", "hole_barrier_eV": "The Fermi level less the substrate's valence edge.", "work_of_separation_J_per_m2": "The energy to part the interface into two relaxed slabs, with the film still strained.", "shortest_distance_across_A": "The shortest distance between an atom of the substrate and one of the film.", "interface_dipole_eV": "How far joining raises the film's levels against the substrate's, from where a common vacuum level puts them.", "standard_errors": "Rough allowances for tied endings, a field in a slab, charge in r²SCAN's bands or a semimetal's gap on the k-mesh. They aren't statistical, and leave out the method's own error."}, "search": ["the learned potential PET-MAD, with D3's dispersion, relaxed 32 placings, and has a work of separation of 2.71 J/m² for this one", "Ca₂Ge ends, before relaxing and in one cell of its face, in Ca, Ca at 1.0 Å, Ge₂ at 1.8 Å, Ca at 2.5 Å (the cut goes through a plane of Ca₂, and leaves it partly filled, with Ca)", "PtCoO₂ ends, before relaxing and in one cell of its face, in PtCoO₂, PtCoO₂ at 1.4 Å, PtCoO₂ at 2.8 Å"], "other_endings": [], "bonding": "shortest distance across 2.16 Å (O–Ca, the film's atom first); contacts within 1.17 times their covalent radii and 0.7 Å of both atoms' shortest: O–Ca 17.3 per nm² at 2.16–2.75 Å, Co–Ge 3.5 per nm² at 2.31–2.59 Å, Co–Ca 6.9 per nm² at 2.60–2.89 Å, Pt–Ge 2.3 per nm² at 2.60–2.99 Å, Pt–Ca 8.1 per nm² at 2.61–3.11 Å", "structure": {"cell_A": [[4.823, 0.0, 0.0], [0.0, 17.997, 0.0], [0.0, 0.0, 48.0]], "symbols": "Ca Ca Ge Ge Ca Ca Ca Ca Ge Ge Ca Ca Ca Ca Ge Ge Ca Ca Ca Ca Ge Ge Ca Ca Ca Ca Ge Ge Ca Ca Ca Ca Ge Ge Ca Ca Ca Ca Ge Ge Ca Ca Ca Ca Ge Ge Ca Ca Ca Ca Ge Ge Ca Ca Ca Ca Ge Ge Ca Ca Ca Ca Ge Ge Ca Ca Ca Ca Ge Ge Ca Ca Co Pt O O Co Pt O O Co Pt O O Co Pt O O Co Pt O O Co Pt O O Co Pt O O Co Pt O O Co Pt O O Co Pt O O Co Pt O O Co Pt O O Co Pt O O Co Pt O O Co Pt O O Co Pt O O Co Pt O O Co Pt O O Co Pt O O Co Pt O O Co Pt O O Co Pt O O Co Pt O O Co Pt O O Co Pt O O Co Pt O O Co Pt O O", "substrate_atoms": 72, "positions_from_the_learned_potential_A": [[1.2, 7.31, 6.93], [1.2, 3.65, 7.4], [3.61, 5.56, 8.03], [1.21, 0.96, 8.5], [3.62, 8.48, 9.12], [3.62, 2.9, 10.01], [1.21, 6.12, 10.38], [1.21, 0.69, 11.46], [3.62, 8.07, 12.12], [1.21, 3.57, 12.17], [3.62, 5.19, 12.87], [3.62, 1.6, 13.91], [1.21, 7.39, 14.19], [1.21, 3.81, 15.22], [3.62, 5.43, 15.93], [1.21, 0.93, 15.98], [3.62, 8.31, 16.68], [3.62, 2.89, 17.72], [1.21, 6.1, 18.0], [1.21, 0.69, 19.03], [3.62, 8.07, 19.73], [1.21, 3.57, 19.79], [3.62, 5.19, 20.49], [3.62, 1.6, 21.52], [1.21, 7.39, 21.8], [1.21, 3.81, 22.84], [3.62, 5.43, 23.54], [1.26, 0.92, 23.66], [3.55, 8.31, 24.51], [3.7, 2.65, 25.38], [1.12, 5.79, 25.62], [1.47, 0.04, 27.81], [3.24, 7.2, 27.14], [1.36, 3.13, 27.21], [3.91, 4.77, 28.6], [3.82, 1.58, 29.26], [1.2, 16.31, 6.93], [1.2, 12.65, 7.4], [3.61, 14.56, 8.03], [1.21, 9.96, 8.5], [3.62, 17.48, 9.12], [3.62, 11.9, 10.01], [1.21, 15.12, 10.38], [1.21, 9.69, 11.46], [3.62, 17.07, 12.12], [1.21, 12.57, 12.17], [3.62, 14.18, 12.87], [3.62, 10.6, 13.91], [1.21, 16.39, 14.19], [1.21, 12.81, 15.22], [3.62, 14.43, 15.93], [1.21, 9.93, 15.98], [3.62, 17.31, 16.68], [3.62, 11.89, 17.72], [1.21, 15.1, 18.0], [1.21, 9.69, 19.03], [3.62, 17.07, 19.73], [1.21, 12.57, 19.79], [3.62, 14.18, 20.49], [3.62, 10.6, 21.52], [1.21, 16.39, 21.8], [1.21, 12.81, 22.84], [3.62, 14.43, 23.54], [1.16, 9.96, 23.56], [3.69, 17.23, 24.46], [3.59, 11.85, 25.0], [1.42, 14.78, 25.9], [0.83, 8.03, 28.3], [3.85, 16.27, 27.31], [1.1, 11.89, 26.88], [4.52, 13.79, 29.01], [3.43, 10.55, 27.85], [2.66, 6.5, 41.03], [1.05, 3.5, 40.9], [0.98, 1.53, 41.07], [1.12, 5.46, 41.07], [0.24, 6.49, 39.76], [3.46, 3.5, 39.71], [3.44, 1.49, 39.7], [3.48, 5.5, 39.71], [2.65, 6.49, 38.29], [1.04, 3.49, 38.23], [1.05, 1.47, 38.29], [1.04, 5.52, 38.29], [0.24, 6.49, 36.9], [3.46, 3.49, 36.86], [3.46, 1.47, 36.89], [3.45, 5.51, 36.89], [2.65, 6.49, 35.49], [1.04, 3.49, 35.49], [1.05, 1.47, 35.49], [1.04, 5.52, 35.49], [0.27, 6.48, 34.08], [3.47, 3.49, 34.11], [3.47, 1.47, 34.08], [3.47, 5.51, 34.08], [2.71, 6.51, 32.65], [1.08, 3.5, 32.66], [1.05, 1.48, 32.63], [1.1, 5.52, 32.65], [0.33, 6.54, 31.23], [3.52, 3.57, 31.37], [3.42, 1.57, 31.39], [3.55, 5.56, 31.19], [2.77, 6.83, 29.69], [1.31, 3.56, 29.75], [1.29, 1.54, 29.69], [1.14, 5.66, 29.67], [4.26, 0.5, 41.03], [2.66, 15.49, 40.9], [2.59, 13.53, 41.07], [2.72, 17.46, 41.07], [1.85, 0.5, 39.76], [0.24, 15.49, 39.71], [0.22, 13.49, 39.7], [0.27, 17.5, 39.71], [4.26, 0.49, 38.29], [2.65, 15.49, 38.23], [2.66, 13.47, 38.29], [2.65, 17.51, 38.29], [1.85, 0.49, 36.9], [0.24, 15.49, 36.86], [0.25, 13.47, 36.89], [0.24, 17.51, 36.89], [4.26, 0.49, 35.49], [2.65, 15.49, 35.49], [2.66, 13.46, 35.49], [2.65, 17.52, 35.49], [1.85, 0.5, 34.06], [0.23, 15.5, 34.12], [0.22, 13.48, 34.1], [0.24, 17.51, 34.07], [4.26, 0.51, 32.64], [2.64, 15.51, 32.7], [2.59, 13.49, 32.67], [2.64, 17.53, 32.64], [1.85, 0.52, 31.2], [0.21, 15.51, 31.46], [0.1, 13.55, 31.34], [0.24, 17.52, 31.21], [4.29, 16.76, 29.54], [2.16, 15.46, 29.64], [2.34, 13.39, 29.69], [2.58, 17.45, 29.77], [1.05, 12.5, 41.03], [4.26, 9.49, 40.9], [4.2, 7.53, 41.07], [4.33, 11.46, 41.07], [3.46, 12.49, 39.76], [1.85, 9.49, 39.71], [1.83, 7.49, 39.7], [1.87, 11.5, 39.71], [1.05, 12.49, 38.29], [4.26, 9.49, 38.23], [4.27, 7.47, 38.29], [4.26, 11.51, 38.29], [3.46, 12.49, 36.9], [1.85, 9.49, 36.86], [1.86, 7.47, 36.89], [1.85, 11.51, 36.89], [1.05, 12.49, 35.49], [4.26, 9.49, 35.49], [4.27, 7.46, 35.49], [4.26, 11.52, 35.49], [3.42, 12.5, 34.07], [1.84, 9.5, 34.11], [1.88, 7.47, 34.07], [1.82, 11.52, 34.07], [0.97, 12.52, 32.64], [4.26, 9.51, 32.8], [4.32, 7.48, 32.7], [4.19, 11.55, 32.66], [3.34, 12.54, 31.23], [1.9, 9.52, 31.35], [1.92, 7.52, 31.28], [1.8, 11.51, 31.28], [1.26, 11.7, 29.47], [4.32, 9.64, 30.14], [4.35, 7.69, 30.03], [4.21, 11.59, 29.82]], "relaxed_positions_A": [[1.2, 7.31, 6.93], [1.2, 3.65, 7.4], [3.61, 5.56, 8.03], [1.21, 0.96, 8.5], [3.62, 8.48, 9.12], [3.62, 2.9, 10.01], [1.21, 6.12, 10.38], [1.21, 0.69, 11.46], [3.62, 8.07, 12.12], [1.21, 3.57, 12.17], [3.62, 5.19, 12.87], [3.62, 1.6, 13.91], [1.21, 7.39, 14.19], [1.21, 3.81, 15.22], [3.62, 5.43, 15.93], [1.21, 0.93, 15.98], [3.62, 8.31, 16.68], [3.62, 2.89, 17.72], [1.21, 6.1, 18.0], [1.21, 0.69, 19.03], [3.62, 8.07, 19.73], [1.21, 3.57, 19.79], [3.62, 5.19, 20.49], [3.62, 1.6, 21.52], [1.21, 7.39, 21.8], [1.21, 3.81, 22.84], [3.62, 5.43, 23.54], [1.25, 0.93, 23.67], [3.56, 8.28, 24.52], [3.68, 2.68, 25.38], [1.11, 5.76, 25.62], [1.49, 0.03, 27.84], [3.17, 7.18, 27.18], [1.35, 3.11, 27.25], [3.92, 4.75, 28.63], [3.83, 1.57, 29.25], [1.2, 16.31, 6.93], [1.2, 12.65, 7.4], [3.61, 14.56, 8.03], [1.21, 9.96, 8.5], [3.62, 17.48, 9.12], [3.62, 11.9, 10.01], [1.21, 15.12, 10.38], [1.21, 9.69, 11.46], [3.62, 17.07, 12.12], [1.21, 12.57, 12.17], [3.62, 14.18, 12.87], [3.62, 10.6, 13.91], [1.21, 16.39, 14.19], [1.21, 12.81, 15.22], [3.62, 14.43, 15.93], [1.21, 9.93, 15.98], [3.62, 17.31, 16.68], [3.62, 11.89, 17.72], [1.21, 15.1, 18.0], [1.21, 9.69, 19.03], [3.62, 17.07, 19.73], [1.21, 12.57, 19.79], [3.62, 14.18, 20.49], [3.62, 10.6, 21.52], [1.21, 16.39, 21.8], [1.21, 12.81, 22.84], [3.62, 14.43, 23.54], [1.18, 9.96, 23.58], [3.68, 17.23, 24.48], [3.59, 11.88, 25.01], [1.42, 14.81, 25.88], [0.78, 8.02, 28.31], [3.86, 16.26, 27.33], [1.06, 11.95, 26.92], [4.53, 13.79, 29.04], [3.39, 10.56, 27.86], [2.66, 6.49, 41.04], [1.05, 3.49, 40.92], [0.98, 1.52, 41.09], [1.12, 5.45, 41.08], [0.24, 6.49, 39.78], [3.46, 3.49, 39.73], [3.44, 1.48, 39.72], [3.48, 5.49, 39.72], [2.66, 6.48, 38.31], [1.05, 3.48, 38.25], [1.05, 1.46, 38.31], [1.04, 5.51, 38.31], [0.24, 6.48, 36.91], [3.46, 3.48, 36.88], [3.47, 1.46, 36.91], [3.45, 5.5, 36.91], [2.66, 6.48, 35.51], [1.05, 3.48, 35.51], [1.05, 1.46, 35.51], [1.04, 5.51, 35.51], [0.27, 6.48, 34.08], [3.48, 3.49, 34.11], [3.48, 1.47, 34.09], [3.47, 5.5, 34.09], [2.71, 6.5, 32.65], [1.09, 3.5, 32.68], [1.07, 1.47, 32.65], [1.09, 5.51, 32.66], [0.32, 6.53, 31.23], [3.52, 3.55, 31.38], [3.45, 1.54, 31.38], [3.53, 5.55, 31.21], [2.74, 6.83, 29.66], [1.3, 3.56, 29.81], [1.3, 1.53, 29.74], [1.11, 5.66, 29.67], [4.27, 0.49, 41.04], [2.66, 15.48, 40.92], [2.59, 13.52, 41.09], [2.73, 17.45, 41.08], [1.85, 0.49, 39.78], [0.24, 15.48, 39.73], [0.22, 13.48, 39.72], [0.27, 17.49, 39.72], [4.26, 0.49, 38.31], [2.65, 15.48, 38.25], [2.66, 13.46, 38.31], [2.65, 17.5, 38.31], [1.85, 0.48, 36.91], [0.24, 15.48, 36.88], [0.25, 13.46, 36.91], [0.24, 17.5, 36.91], [4.26, 0.48, 35.51], [2.65, 15.48, 35.51], [2.66, 13.45, 35.51], [2.65, 17.51, 35.51], [1.86, 0.49, 34.07], [0.24, 15.48, 34.14], [0.22, 13.47, 34.12], [0.24, 17.5, 34.09], [4.27, 0.5, 32.64], [2.65, 15.49, 32.72], [2.59, 13.48, 32.7], [2.65, 17.5, 32.67], [1.88, 0.51, 31.21], [0.21, 15.51, 31.48], [0.11, 13.53, 31.34], [0.26, 17.5, 31.22], [4.33, 16.76, 29.53], [2.16, 15.47, 29.66], [2.34, 13.38, 29.71], [2.62, 17.44, 29.77], [1.05, 12.49, 41.04], [4.27, 9.49, 40.92], [4.2, 7.52, 41.09], [4.33, 11.45, 41.08], [3.46, 12.48, 39.78], [1.85, 9.49, 39.73], [1.83, 7.48, 39.72], [1.88, 11.49, 39.72], [1.05, 12.48, 38.31], [4.26, 9.48, 38.25], [4.27, 7.46, 38.31], [4.26, 11.51, 38.31], [3.46, 12.48, 36.91], [1.85, 9.48, 36.88], [1.86, 7.46, 36.91], [1.85, 11.5, 36.91], [1.05, 12.48, 35.51], [4.26, 9.48, 35.51], [4.27, 7.46, 35.51], [4.26, 11.51, 35.51], [3.43, 12.49, 34.09], [1.85, 9.48, 34.11], [1.88, 7.47, 34.09], [1.82, 11.5, 34.08], [0.97, 12.51, 32.66], [4.27, 9.5, 32.79], [4.32, 7.48, 32.71], [4.2, 11.52, 32.68], [3.35, 12.54, 31.24], [1.89, 9.51, 31.36], [1.92, 7.51, 31.28], [1.79, 11.49, 31.3], [1.29, 11.69, 29.48], [4.29, 9.63, 30.14], [4.33, 7.66, 30.03], [4.2, 11.6, 29.81]], "largest_force_eV_per_A": 0.057}, "notes_on_the_results": {"warnings": ["Ca₂Ge's bare levels, and so the dipole, are those of its partly filled plane, and may be far from a real surface's. So may the line-up, where the crystals hardly bond.", "The Fermi level has reached r²SCAN's own valence band, whose carriers hold it back, so the barriers are less sure. The edges are read just behind the relaxed atoms.", "A negative barrier's size isn't reliable, since the edges were corrected after the charge had settled, and the k-mesh misses the band's extremum. It means that there is little or no barrier, and that the other is about the gap.", "The joined cell has rearranged, moving an atom of Ca in Ca₂Ge by 2.4 Å and an atom of Co in PtCoO₂ by 1.7 Å, and another search could end elsewhere.", "The crystals have begun to react or mix, and the values include that. These atoms have lost at least half of their shortest bonds to their own crystal, and are bonded to the other: 1 Ca of Ca₂Ge (from Ge to O) and 1 Co of PtCoO₂ (from O to Ge)."]}, "run_times": ["structure search with the learned potential PET-MAD and D3 (180 atoms): 539 s on 16 vCPUs (AMD EPYC).", "r²SCAN+rVV10 potentials and edges of a bulk crystal in our DFT code (12 atoms): 6 s on 16 vCPUs (AMD EPYC).", "HSE06 band edges of a bulk crystal in our DFT code (12 atoms): 10 s on 16 vCPUs (AMD EPYC).", "r²SCAN+rVV10 relaxation of a slab in our DFT code, 3 runs (72 to 180 atoms): 131 to 1,046 s each on 16 vCPUs (AMD EPYC, Intel Xeon).", "r²SCAN+rVV10 single point of a slab in our DFT code (180 atoms): 507 s on 60 vCPUs (Intel Xeon).", "r²SCAN+rVV10 single point of a slab in our DFT code, 2 runs (72 to 108 atoms): 126 to 167 s each on 16 vCPUs (AMD EPYC)."]}